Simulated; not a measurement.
{"material": "Pm-3m Ni₃Si(100) on Pnma MoO₃(100)", "family": "metals on semiconductors and insulators", "design": {"substrate": "MoO3", "film": "Ni3Si", "fit": 1}, "method": "One abrupt interface between two stoichiometric slabs in vacuum, at 0 K, with the film strained to the substrate. Indices are on the axes of each space group's standard setting. Each crystal was relaxed beforehand in r²SCAN+rVV10 in VASP. The learned potential PET-MAD ranked its faces and endings, and with D3 chose the arrangement, and but for magnetic metals and some other magnets set the film's thinning and inner displacements and each slab's far face, which DFT holds as they are. r²SCAN+rVV10 in our DFT code (PAW, 480 eV, dipole correction) relaxed up to 6 Å on each side of the interface, and the same atoms of each slab alone, for up to three pairs of endings. The values are those of the pair with the highest work of separation less the cost of its two cuts, which is the potential's less what the bare slabs gain in DFT. Band edges are those of the unstrained bulk crystals in HSE06, plus any spin–orbit shift from r²SCAN in VASP, lined up by the atoms' potentials in each slab's middle, and followed to the interface along any field there.", "check_against_measurements": {"summary": "The barriers were compared with published measurements on 249 pairs, whatever face was measured and with a pair's two barriers related by its measured gap, and were 0.45 eV off for electrons and 0.53 for holes (root mean square), with the largest misses on wide gaps. Their differences between two substrates under one metal beat predicting none, though for electrons only narrowly without the gaps of over 5 eV, but those between two metals on one substrate didn't: they were 0.44 eV off against 0.38, though 70% of those measured at 0.2 eV or more had the right sign. The works were compared with those of 62 pairs, mostly from liquid drops on ceramics or glass and then raised by 28% (the median by which the solid metals' calculated surface energies exceed their liquids' measured surface tensions), and were 0.76 J/m² too high on average, most of all on nitrides, SiC and diamond, and their differences were worse than predicting none (1.04 against 0.54 J/m²). The dipole is unchecked. Where two metals' barriers were calculated to differ by 0.65 eV or more, the measured difference was typically a third of that, so a ranking of metals is the calculation's, and may not hold in real contacts. The 25 electron barriers that were calculated at 0.6 eV or less, with 1.5 eV or more for holes, were 0.5 eV too low on average. About a fifth of the library was added after this comparison: most of its magnets, ordered alloys and semimetals, every crystal of over 24 atoms, and those with Pr, Nd or a noble gas. Eleven electron barriers with those metals, seven of them Cr's, were then 0.77 eV off, or 0.43 without Cr on BN, which was 2.2 eV too low. Three more were stopped unfinished.", "properties": {"electron barrier": {"bar": "missed, with an error in a change of substrate of 0.63 eV, against a bar of 0.40 and 1.31 for predicting no change", "least_change_taken_as_resolved": "0.65 eV"}, "hole barrier": {"bar": "missed, with an error in a change of substrate of 0.80 eV, against a bar of 0.40 and 1.71 for predicting no change", "least_change_taken_as_resolved": "0.8 eV"}}, "failed": {"a barrier's change between two metals on one substrate": "an error of 0.44 eV, against a bar of 0.40 and 0.38 for predicting no change", "work of separation": "an error in a change of 1.04 J/m², against a bar of 0.45 and 0.54 for predicting no change"}}, "known_limit": "Against measurements of liquid metals on crystals with a gap, this method's works of separation did worse than predicting no change. They are those of ideal, clean faces, and can be many times the measured ones, above all on diamond, SiC and nitrides.", "warnings": ["Nothing tests how far the two crystals would react in time, or whether this interface could be grown. Other faces, endings or oxygen contents can give very different values."], "caution": "Some of these results are doubtful; see the notes after them.", "substrate": {"formula": "MoO3", "space_group": "Pnma", "lattice_lengths_A": [13.616, 3.687, 3.901], "face": "(100)", "cells_in_the_ending": 1, "outer_planes_before_relaxing": "O, MoO at 1.8 Å, O at 2.2 Å", "on_the_relaxed_bare_face": "each element's outermost atom lies at a depth of 0.0 Å for O and 1.7 Å for Mo", "hse06_gap_eV": 3.2, "r2scan_rvv10_gap_without_spin_orbit_coupling_eV": 2.25, "spin_orbit_coupling_included": true, "bare_ionisation_energy_eV": 9.58, "bare_electron_affinity_eV": 6.37}, "film": {"formula": "Ni3Si", "space_group": "Pm-3m", "lattice_lengths_A": [3.458, 3.458, 3.458], "face": "(100)", "cells_in_the_ending": 1, "outer_planes_before_relaxing": "Ni₂, NiSi at 1.7 Å", "on_the_relaxed_bare_face": "each element's outermost atom lies at a depth of 0.0 Å for Ni and 1.7 Å for Si", "note": "The lattice lengths are the unstrained crystal's, and the bare levels the strained film's.", "bare_work_function_eV": 5.1}, "fit": "5 cells of Ni₃Si(100) on 4 of MoO₃(100), with [02-1] along [010], in 57.5 Å² and 176 atoms; the film is strained by +0.9% and −4.6% in the plane and +1.9% along its normal", "values": {"electron_barrier_eV": 0.22, "hole_barrier_eV": 2.98, "work_of_separation_J_per_m2": 1.68, "shortest_distance_across_A": 1.86, "interface_dipole_eV": -1.49}, "standard_errors": {"electron_barrier_eV": 0.2, "hole_barrier_eV": 0.2, "interface_dipole_eV": 0.2}, "definitions": {"electron_barrier_eV": "The substrate's conduction edge less the Fermi level.", "hole_barrier_eV": "The Fermi level less the substrate's valence edge.", "work_of_separation_J_per_m2": "The energy to part the interface into two relaxed slabs, with the film still strained.", "shortest_distance_across_A": "The shortest distance between an atom of the substrate and one of the film.", "interface_dipole_eV": "How far joining raises the film's levels against the substrate's, from where a common vacuum level puts them.", "standard_errors": "Rough allowances for tied endings, a field in a slab, charge in r²SCAN's bands or a semimetal's gap on the k-mesh. They aren't statistical, and leave out the method's own error."}, "search": ["the learned potential PET-MAD, with D3's dispersion, relaxed 32 placings of 2 pairs of endings, and has a work of separation of 1.62 J/m² for this one", "MoO₃ ends, before relaxing and in one cell of its face, in O, MoO at 1.8 Å, O at 2.2 Å", "Ni₃Si ends, before relaxing and in one cell of its face, in Ni₂, NiSi at 1.7 Å"], "other_endings": ["in the same DFT with Ni₃Si ending in NiSi, Ni₂ at 1.7 Å, which ranks 0.45 J/m² behind: electron barrier 0.15 eV, hole barrier 3.05 eV, dipole −1.88 eV and work of separation 1.23 J/m², with a bare work function of 4.64 eV for Ni₃Si and Si–O nearest across (its joined cell's furthest atom, of O, moved 0.41 Å; less sure, for charge in r²SCAN's own bands)"], "bonding": "shortest distance across 1.86 Å (Ni–O, the film's atom first); contacts within 1.17 times their covalent radii and 0.7 Å of both atoms' shortest: Ni–O 13.9 per nm² at 1.86–1.91 Å", "structure": {"cell_A": [[7.374, 0.0, 0.0], [0.0, 7.803, 0.0], [0.0, 0.0, 48.0]], "symbols": "O Mo O O O O Mo O O Mo O O O O Mo O O Mo O O O O Mo O O Mo O O O O Mo O O Mo O O O O Mo O O Mo O O O O Mo O O Mo O O O O Mo O O Mo O O O O Mo O O Mo O O O O Mo O O Mo O O O O Mo O O Mo O O O O Mo O O Mo O O O O Mo O Ni Si Ni Ni Ni Si Ni Ni Ni Si Ni Ni Ni Si Ni Ni Ni Si Ni Ni Ni Si Ni Ni Ni Si Ni Ni Ni Si Ni Ni Ni Si Ni Ni Ni Si Ni Ni Ni Si Ni Ni Ni Si Ni Ni Ni Si Ni Ni Ni Si Ni Ni Ni Si Ni Ni Ni Si Ni Ni Ni Si Ni Ni Ni Si Ni Ni Ni Si Ni Ni Ni Si Ni Ni", "substrate_atoms": 96, "positions_from_the_learned_potential_A": [[0.92, 0.11, 7.17], [0.92, 0.28, 8.82], [0.92, 2.02, 9.04], [2.76, 7.79, 9.36], [0.92, 3.9, 11.2], [2.76, 1.88, 11.5], [2.76, 3.61, 11.73], [2.77, 3.77, 13.39], [0.92, 1.82, 13.99], [0.92, 1.65, 15.65], [0.92, 3.82, 15.88], [2.77, 1.95, 16.18], [0.92, 1.95, 18.0], [2.77, 0.08, 18.31], [2.77, 2.25, 18.53], [2.77, 2.08, 20.2], [0.92, 0.13, 20.8], [0.92, 0.3, 22.45], [0.92, 2.04, 22.69], [2.76, 0.03, 23.07], [0.93, 3.92, 24.83], [2.78, 1.88, 25.23], [2.79, 3.62, 25.24], [2.78, 3.93, 27.02], [0.92, 4.01, 7.17], [0.92, 4.18, 8.82], [0.92, 5.92, 9.04], [2.76, 3.89, 9.36], [0.92, 0.0, 11.2], [2.76, 5.78, 11.5], [2.76, 7.51, 11.73], [2.77, 7.67, 13.39], [0.92, 5.72, 13.99], [0.92, 5.55, 15.65], [0.92, 7.72, 15.88], [2.77, 5.85, 16.18], [0.92, 5.85, 18.0], [2.77, 3.98, 18.31], [2.77, 6.15, 18.53], [2.77, 5.99, 20.2], [0.92, 4.04, 20.8], [0.93, 4.19, 22.45], [0.93, 5.94, 22.69], [2.77, 3.9, 23.07], [0.91, 0.05, 24.83], [2.75, 5.79, 25.13], [2.75, 7.52, 25.24], [2.71, 7.7, 27.04], [4.61, 0.11, 7.17], [4.61, 0.28, 8.82], [4.6, 2.02, 9.04], [6.45, 7.79, 9.36], [4.6, 3.9, 11.2], [6.45, 1.88, 11.5], [6.45, 3.61, 11.73], [6.45, 3.77, 13.39], [4.61, 1.82, 13.99], [4.61, 1.65, 15.65], [4.61, 3.82, 15.88], [6.45, 1.95, 16.18], [4.61, 1.95, 18.0], [6.45, 0.08, 18.31], [6.45, 2.25, 18.53], [6.45, 2.08, 20.2], [4.61, 0.13, 20.8], [4.6, 0.29, 22.45], [4.62, 2.04, 22.7], [6.45, 0.0, 23.07], [4.62, 3.94, 24.84], [6.44, 1.88, 25.18], [6.48, 3.61, 25.24], [6.51, 3.85, 27.04], [4.61, 4.01, 7.17], [4.61, 4.18, 8.82], [4.6, 5.92, 9.04], [6.45, 3.89, 9.36], [4.6, 0.0, 11.2], [6.45, 5.78, 11.5], [6.45, 7.51, 11.73], [6.45, 7.67, 13.39], [4.61, 5.72, 13.99], [4.61, 5.55, 15.65], [4.61, 7.72, 15.88], [6.45, 5.85, 16.18], [4.61, 5.85, 18.0], [6.45, 3.98, 18.31], [6.45, 6.15, 18.53], [6.45, 5.99, 20.2], [4.61, 4.04, 20.8], [4.61, 4.2, 22.45], [4.6, 5.94, 22.69], [6.46, 3.91, 23.07], [4.6, 0.03, 24.85], [6.47, 5.77, 25.16], [6.44, 7.5, 25.24], [6.43, 7.71, 27.03], [1.65, 0.33, 40.83], [2.39, 2.67, 40.69], [3.12, 1.11, 39.05], [0.91, 1.89, 39.04], [1.65, 0.33, 37.28], [2.39, 2.67, 37.27], [3.12, 1.11, 35.53], [0.91, 1.89, 35.53], [1.65, 0.33, 33.77], [2.38, 2.67, 33.77], [3.12, 1.11, 32.01], [0.91, 1.89, 32.01], [1.63, 0.27, 30.29], [2.39, 2.66, 30.25], [3.13, 1.06, 28.51], [0.91, 1.89, 28.7], [3.12, 5.01, 40.83], [3.86, 7.35, 40.69], [4.6, 5.79, 39.05], [2.39, 6.57, 39.04], [3.12, 5.01, 37.28], [3.86, 7.35, 37.27], [4.6, 5.79, 35.53], [2.38, 6.57, 35.53], [3.12, 5.01, 33.77], [3.86, 7.35, 33.77], [4.6, 5.79, 32.0], [2.38, 6.57, 32.04], [3.07, 5.0, 30.29], [3.88, 7.36, 30.25], [4.6, 5.79, 28.68], [2.4, 6.55, 28.55], [6.07, 6.57, 40.83], [6.81, 1.11, 40.69], [0.17, 7.35, 39.05], [5.33, 0.33, 39.04], [6.07, 6.57, 37.28], [6.81, 1.11, 37.27], [0.17, 7.35, 35.53], [5.33, 0.33, 35.53], [6.07, 6.57, 33.77], [6.81, 1.11, 33.77], [0.17, 7.35, 32.05], [5.33, 0.33, 32.01], [6.13, 6.57, 30.28], [6.8, 1.13, 30.26], [0.2, 7.39, 28.51], [5.37, 0.38, 28.55], [0.18, 3.45, 40.83], [0.91, 5.79, 40.69], [1.65, 4.23, 39.05], [6.81, 5.01, 39.04], [0.17, 3.45, 37.28], [0.91, 5.79, 37.27], [1.65, 4.23, 35.53], [6.81, 5.01, 35.53], [0.17, 3.45, 33.77], [0.91, 5.79, 33.77], [1.64, 4.23, 32.05], [6.81, 5.02, 32.04], [0.19, 3.51, 30.29], [0.91, 5.79, 30.18], [1.63, 4.2, 28.51], [6.79, 5.04, 28.53], [4.6, 1.89, 40.83], [5.34, 4.23, 40.69], [6.07, 2.67, 39.05], [3.86, 3.45, 39.04], [4.6, 1.89, 37.28], [5.34, 4.23, 37.27], [6.07, 2.67, 35.53], [3.86, 3.45, 35.53], [4.6, 1.89, 33.77], [5.33, 4.23, 33.77], [6.07, 2.67, 32.01], [3.86, 3.45, 32.01], [4.59, 1.89, 30.23], [5.32, 4.22, 30.24], [6.06, 2.72, 28.53], [3.82, 3.41, 28.54]], "relaxed_positions_A": [[0.92, 0.11, 7.17], [0.92, 0.28, 8.82], [0.92, 2.02, 9.04], [2.76, 7.79, 9.36], [0.92, 3.9, 11.2], [2.76, 1.88, 11.5], [2.76, 3.61, 11.73], [2.77, 3.77, 13.39], [0.92, 1.82, 13.99], [0.92, 1.65, 15.65], [0.92, 3.82, 15.88], [2.77, 1.95, 16.18], [0.92, 1.95, 18.0], [2.77, 0.08, 18.31], [2.77, 2.25, 18.53], [2.77, 2.08, 20.2], [0.92, 0.13, 20.8], [0.92, 0.27, 22.46], [0.91, 2.03, 22.67], [2.76, 0.04, 23.07], [0.93, 3.92, 24.82], [2.77, 1.92, 25.27], [2.79, 3.68, 25.26], [2.79, 3.94, 27.06], [0.92, 4.01, 7.17], [0.92, 4.18, 8.82], [0.92, 5.92, 9.04], [2.76, 3.89, 9.36], [0.92, 0.0, 11.2], [2.76, 5.78, 11.5], [2.76, 7.51, 11.73], [2.77, 7.67, 13.39], [0.92, 5.72, 13.99], [0.92, 5.55, 15.65], [0.92, 7.72, 15.88], [2.77, 5.85, 16.18], [0.92, 5.85, 18.0], [2.77, 3.98, 18.31], [2.77, 6.15, 18.53], [2.77, 5.99, 20.2], [0.92, 4.04, 20.8], [0.93, 4.17, 22.46], [0.93, 5.93, 22.68], [2.77, 3.92, 23.07], [0.91, 0.08, 24.81], [2.74, 5.82, 25.17], [2.74, 7.58, 25.26], [2.69, 7.7, 27.07], [4.61, 0.11, 7.17], [4.61, 0.28, 8.82], [4.6, 2.02, 9.04], [6.45, 7.79, 9.36], [4.6, 3.9, 11.2], [6.45, 1.88, 11.5], [6.45, 3.61, 11.73], [6.45, 3.77, 13.39], [4.61, 1.82, 13.99], [4.61, 1.65, 15.65], [4.61, 3.82, 15.88], [6.45, 1.95, 16.18], [4.61, 1.95, 18.0], [6.45, 0.08, 18.31], [6.45, 2.25, 18.53], [6.45, 2.08, 20.2], [4.61, 0.13, 20.8], [4.6, 0.27, 22.46], [4.61, 2.03, 22.68], [6.44, 0.02, 23.06], [4.63, 3.97, 24.83], [6.43, 1.9, 25.23], [6.47, 3.66, 25.27], [6.54, 3.84, 27.07], [4.61, 4.01, 7.17], [4.61, 4.18, 8.82], [4.6, 5.92, 9.04], [6.45, 3.89, 9.36], [4.6, 0.0, 11.2], [6.45, 5.78, 11.5], [6.45, 7.51, 11.73], [6.45, 7.67, 13.39], [4.61, 5.72, 13.99], [4.61, 5.55, 15.65], [4.61, 7.72, 15.88], [6.45, 5.85, 16.18], [4.61, 5.85, 18.0], [6.45, 3.98, 18.31], [6.45, 6.15, 18.53], [6.45, 5.99, 20.2], [4.61, 4.04, 20.8], [4.62, 4.17, 22.46], [4.6, 5.93, 22.68], [6.46, 3.93, 23.06], [4.59, 0.03, 24.84], [6.47, 5.8, 25.2], [6.44, 7.56, 25.26], [6.42, 7.69, 27.07], [1.65, 0.33, 40.87], [2.39, 2.67, 40.73], [3.12, 1.11, 39.09], [0.91, 1.89, 39.07], [1.65, 0.33, 37.32], [2.39, 2.67, 37.31], [3.12, 1.11, 35.57], [0.91, 1.89, 35.57], [1.65, 0.33, 33.81], [2.39, 2.67, 33.81], [3.12, 1.1, 32.03], [0.91, 1.89, 32.04], [1.62, 0.26, 30.31], [2.39, 2.64, 30.29], [3.14, 1.05, 28.51], [0.91, 1.89, 28.72], [3.13, 5.01, 40.87], [3.86, 7.35, 40.73], [4.6, 5.79, 39.09], [2.39, 6.57, 39.07], [3.12, 5.01, 37.32], [3.86, 7.35, 37.31], [4.6, 5.79, 35.57], [2.39, 6.57, 35.57], [3.12, 5.01, 33.81], [3.86, 7.35, 33.81], [4.6, 5.79, 32.02], [2.39, 6.56, 32.06], [3.06, 5.0, 30.29], [3.88, 7.37, 30.27], [4.6, 5.78, 28.7], [2.41, 6.53, 28.55], [6.07, 6.57, 40.87], [6.81, 1.11, 40.73], [0.17, 7.35, 39.09], [5.33, 0.33, 39.07], [6.07, 6.57, 37.32], [6.81, 1.11, 37.31], [0.17, 7.35, 35.57], [5.33, 0.33, 35.57], [6.07, 6.57, 33.81], [6.81, 1.11, 33.81], [0.17, 7.35, 32.07], [5.33, 0.32, 32.03], [6.14, 6.57, 30.29], [6.8, 1.14, 30.29], [0.21, 7.4, 28.49], [5.38, 0.4, 28.54], [0.18, 3.45, 40.87], [0.91, 5.79, 40.73], [1.65, 4.23, 39.09], [6.81, 5.01, 39.07], [0.17, 3.45, 37.32], [0.91, 5.79, 37.31], [1.65, 4.23, 35.57], [6.81, 5.01, 35.57], [0.17, 3.45, 33.81], [0.91, 5.79, 33.81], [1.65, 4.22, 32.08], [6.81, 5.01, 32.06], [0.21, 3.54, 30.3], [0.91, 5.79, 30.22], [1.61, 4.19, 28.48], [6.78, 5.05, 28.51], [4.6, 1.89, 40.87], [5.34, 4.23, 40.73], [6.07, 2.67, 39.09], [3.86, 3.45, 39.07], [4.6, 1.89, 37.32], [5.34, 4.23, 37.31], [6.07, 2.67, 35.57], [3.86, 3.45, 35.57], [4.6, 1.89, 33.81], [5.33, 4.23, 33.81], [6.08, 2.67, 32.02], [3.86, 3.45, 32.03], [4.59, 1.88, 30.26], [5.31, 4.21, 30.28], [6.05, 2.73, 28.55], [3.81, 3.37, 28.54]], "largest_force_eV_per_A": 0.07}, "notes_on_the_results": {"warnings": ["The Fermi level has reached r²SCAN's own conduction band, whose carriers hold it back, so the barriers are less sure. The edges are read just behind the relaxed atoms."]}, "run_times": ["structure search with the learned potential PET-MAD and D3 (176 atoms): 449 s on 16 vCPUs (AMD EPYC).", "r²SCAN+rVV10 potentials and edges of a bulk crystal in our DFT code (16 atoms): 6 s on 16 vCPUs (AMD EPYC).", "HSE06 band edges of a bulk crystal in our DFT code (16 atoms): 13 s on 16 vCPUs (Intel Xeon).", "r²SCAN+rVV10 relaxation of a slab in our DFT code, 5 runs (80 to 176 atoms): 72 to 2,129 s each on 16 vCPUs (AMD EPYC).", "r²SCAN+rVV10 single point of a slab in our DFT code, 5 runs (80 to 176 atoms): 57 to 798 s each on 16 vCPUs (AMD EPYC, Intel Xeon)."]}